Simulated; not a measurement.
{"formula": "Y2Mn3RuSi4", "space_group": "P-4m2", "property": "magnetic ground state among collinear orders", "method": {"name": "r²SCAN", "program": "dft", "known_error": "On metals of V to Ni other than oxides and halides in our tests, it told rightly whether a magnet has a net moment or is an antiferromagnet in 82 of 96, made strong magnets' net moments 14% too large on average, and gave moments to 13 of 22 that have no magnetic order. Its competing phases and elements may have used any of our builds. Put on one zero, their energies agreed within 0.13 meV per atom in nine of ten, but about one magnetic run in fifty ended in another state."}, "notes": ["The moments are spins alone, and a site's is that within a sphere whose radius is about 0.4 of its atom's shortest bond.", "A label such as Mn1 counts that element's sites, in the structure's order.", "The polarisation is averaged over about 0.1 eV.", "Moments that are too large can reverse the polarisation's sign, as they do in iron.", "In our tests r²SCAN made most magnetic metals' net moments too large, a few by over half. A weak moment can be several times too large, and even a large one may not be real."], "caution": "Some of these results are doubtful; see the notes after them.", "structure": {"cell": {"a": 3.996, "c": 10.369}, "sites": [["Y", "2g", 0, 0.5, 0.2535], ["Mn", "1a", 0, 0, 0], ["Mn", "1b", 0.5, 0.5, 0], ["Mn", "1c", 0.5, 0.5, 0.5], ["Ru", "1d", 0, 0, 0.5], ["Si", "2g", 0, 0.5, 0.6285], ["Si", "2g", 0, 0.5, 0.8618]], "relaxed_in": "r²SCAN", "starting_structure": "a guess, made by putting other elements into another crystal's structure, and relaxing or resizing it with learned potentials"}, "values": {"magnetic_order": "ferrimagnetic", "kind_of_order_is_decided_in_this_method": true, "net_moment_μB_per_formula_unit": 3.09, "magnetisation_T": 0.22, "site_moments_μB": {"Mn1": 3.33, "Mn2": -3.29, "Mn3": 3.03, "Ru": 0.08, "Si1": -0.05}, "spin_polarisation_at_fermi_level_percent": 23, "list_of_orders": [{"order": "the ground state's order (spins opposed in all of the Mn1–Mn2 pairs at 2.83 Å and all of the Mn2–Mn3 pairs at 5.18 Å)", "energy_meV_per_magnetic_atom": -100}, {"order": "spins opposed in all of the Mn1–Mn2 pairs at 2.83 Å and half of the Mn2–Mn3 pairs at 5.18 Å", "energy_meV_per_magnetic_atom": -61}, {"order": "spins opposed in all of the Mn1–Mn2 pairs at 2.83 Å and none of the Mn2–Mn3 pairs at 5.18 Å", "energy_meV_per_magnetic_atom": -23}, {"order": "parallel spins", "energy_meV_per_magnetic_atom": 0}]}, "ground_state": {"method": "r²SCAN", "program": "dft", "energy_above_hull_meV_per_atom": 0}, "notes_on_the_results": {"notes": ["By their coarse meshes of k-points, the list's energies can be several meV off.", "Spins are opposed in all of the Mn1–Mn2 pairs at 2.83 Å and in none of the Mn1–Mn1 pairs at 4.00 Å.", "This is the lowest state found from 27 collinear starts. The list's distances and energies, per Mn, are from rougher runs with fewer k-points, on one structure close to the final one. With the two compared states relaxed and with the full k-points, this state lies 76 meV per Mn below parallel spins. The list leaves out further states, from −11.8 up."]}}